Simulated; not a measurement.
{"formula": "YRhB4", "space_group": "I4/mmm", "property": "orbital make-up of the electronic states", "method": {"name": "r²SCAN, with Löwdin's projections of the states", "program": "our DFT code", "known_error": "In our tests on 61 crystals, our DFT code and VASP agreed within 0.05 eV on a centre and 1 point on a share nine times in ten, but another choice of orbitals often changes a share by 10 to 60% of itself, and typically moves a centre by 0.1 eV, or by 0.3 for an early metal's d and 0.7 for a metal's p."}, "notes": ["Our DFT code projects the states on free atoms' orbitals, made orthogonal by Löwdin's method, and our own script averages over energy, so counts and shares are approximate.", "A shell's centre is the mean energy of the middle 80% of its filled states, over all its element's atoms, and its marks are the means around their 10% and 90% points. Its count includes its share of the bonds, so a formally empty shell has one too.", "Energies are from the Fermi level, and states are counted down to −12 eV, or −17 for Y 4d and B 2p. A shell may have gaps between its marks, so its centre is a mean and needn't be a level. Weight in a distant band can pull a mark far out, and the centre too.", "Densities of states are of both spins, and are converged to about 5%, except beside narrow peaks and in dips. Those at the Fermi level are averaged over about 0.1 eV, so beside a steep edge they take in its tail.", "The rest of the states lies in shells that aren't named, such as most elements' outer s, or in no orbital, as between the atoms. Most metals' empty p shells aren't projected on, so their neighbours' counts and shares take in part of that weight.", "The d shell of Y is wide enough to take in part of the neighbours' states, so its weight in the filled states and at the Fermi level can be too high."], "values": {"filled_shells": {"Y 4d": {"electrons_per_atom": 1.7, "centre_eV": -3.79, "lower_mark_eV": -9.1, "upper_mark_eV": -0.8}, "Rh 4d": {"electrons_per_atom": 8.0, "centre_eV": -3.26, "lower_mark_eV": -5.8, "upper_mark_eV": -1.4}, "B 2p": {"electrons_per_atom": 2.5, "centre_eV": -4.68, "lower_mark_eV": -9.9, "upper_mark_eV": -1.2}}, "states_at_the_fermi_level_per_eV_per_atom": 0.17, "mean_states_per_eV_per_atom_in_ranges_from_the_fermi_level": {"−1.5 to 0 eV": 0.3, "−0.3 to 0 eV": 0.18, "0 to 0.3 eV": 0.19, "0 to 1.5 eV": 0.21}, "shares_at_the_fermi_level_percent": {"B 2p": 40, "Rh 4d": 28, "Y 4d": 23, "the rest": 8}, "states_at_the_fermi_level_per_eV_per_atom_of_its_element": {"Y 4d": 0.24, "Rh 4d": 0.29, "B 2p": 0.1}}, "structure": {"cell": {"a": 7.831, "c": 8.491}, "sites": [["Y", "4d", 0, 0.5, 0.25], ["Y", "4e", 0, 0, 0.2851], ["Rh", "8i", 0.2393, 0, 0], ["B", "16l", 0.2346, 0.3923, 0], ["B", "16m", 0.2372, 0.2372, 0.1514]], "relaxed_in": "r²SCAN", "starting_structure": "a guess, made by putting other elements into another crystal's structure, and relaxing or resizing it with learned potentials"}, "ground_state": {"method": "r²SCAN", "program": "our DFT code", "energy_above_hull_meV_per_atom": 0, "magnetic_order": "none"}, "notes_on_the_results": {"notes": ["Within 1.5 eV of the Fermi level the density of states, per eV and atom and averaged over about 0.1 eV, is highest (0.50) at the lower end of that range. Within 1.5 eV of the Fermi level it is lowest (0.15) at +0.60 eV."]}, "run_times": {"this_property": ["Our DFT code, r²SCAN single point with density of states (24 atoms, 7×7×7 k-mesh, 12×12×12 k-mesh for the density of states): 72 s on 16 vCPUs (Intel Xeon)."]}}